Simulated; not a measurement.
{"series": "Al at the Σ9 (221)[1-10] symmetric tilt boundary of fcc metals", "what_changes": "the host", "about": "These values are gathered from the members' own records, and the series may have further members that aren't given here. A pair of members is compared in the methods that have both. The methods disagree on it if two put it in opposite orders, each by more than any stated margin, and it's otherwise too close to tell if one is within that margin. Signs are counted likewise. A percentage is null where the mean size is within the margin. Agreement between methods doesn't show that they're right.", "quantities": [{"quantity": "segregation energy, in eV: the guest's lowest form at the boundary less its lowest in the bulk, so negative where it's bound", "methods_and_checks": ["r²SCAN relaxations, from a learned potential's search, with the other methods as single points on those structures, scaled to their own lattices. They're at 0 K, with one guest in a small periodic cell. In our tests on 14 cases in metals, twice the area moved the lowest segregation energy by 0.04 eV on average (6% of the mean size, and at most 0.20 eV), and the change in the work of separation by 0.05 eV on average (5% of the mean size, and at most 0.39 eV). Harder searches on other potentials found a form over 0.05 eV lower, in the bulk or at the boundary, in none of 40 random cases, and on the faces in 1 of 40. This sort missed its lab check, of segregation energies in metals. Differences between guests' enthalpies in one metal were off by 0.43 eV, or 139% of their measured size. The median of three of our higher-energy boundaries stood for a polycrystal. Ours is the lowest site's energy at 0 K, while a measurement is made hot, and averages over many sites."], "members": [{"member": "Cu", "r²SCAN": -0.02, "PBEsol": -0.05, "RPBE": -0.01}, {"member": "Rh", "r²SCAN": -0.09, "PBEsol": -0.08, "RPBE": -0.08}, {"member": "Ir", "r²SCAN": -0.15, "PBEsol": -0.13, "RPBE": -0.13}], "agreement": {"margin": 0.05, "all methods": {"on_each_member's_sign": {"agree": 2, "disagree": 0, "too_close_to_tell": 1}, "on_each_pair's_order": {"agree": 1, "disagree": 0, "too_close_to_tell": 2}}, "PBEsol against r²SCAN": {"on_each_member's_sign": {"agree": 2, "disagree": 0, "too_close_to_tell": 1}, "on_each_pair's_order": {"agree": 1, "disagree": 0, "too_close_to_tell": 2}, "mean_difference": 0.0, "mean_absolute_difference_as_percent_of_the_mean_size": 23.1, "mean_absolute_difference_in_changes_between_members_as_percent_of_their_mean_size": 38.5}, "RPBE against r²SCAN": {"on_each_member's_sign": {"agree": 2, "disagree": 0, "too_close_to_tell": 1}, "on_each_pair's_order": {"agree": 2, "disagree": 0, "too_close_to_tell": 1}, "mean_difference": 0.0133, "mean_absolute_difference_as_percent_of_the_mean_size": 15.4, "mean_absolute_difference_in_changes_between_members_as_percent_of_their_mean_size": 7.7}}}, {"quantity": "change in the ideal work of separation, in eV for each guest, when the boundary is parted into two free faces, with the guest in its lowest form on or just under either face", "methods_and_checks": ["r²SCAN relaxations, from a learned potential's search, with the other methods as single points on those structures, scaled to their own lattices. They're at 0 K, with one guest in a small periodic cell. In our tests on 14 cases in metals, twice the area moved the lowest segregation energy by 0.04 eV on average (6% of the mean size, and at most 0.20 eV), and the change in the work of separation by 0.05 eV on average (5% of the mean size, and at most 0.39 eV). Harder searches on other potentials found a form over 0.05 eV lower, in the bulk or at the boundary, in none of 40 random cases, and on the faces in 1 of 40. This sort passed its lab check, of the sign of a guest's effect on cohesion in metals. Most of those measurements are loose, and the size of the change is unchecked."], "members": [{"member": "Cu", "r²SCAN": -0.13, "PBEsol": -0.12, "RPBE": -0.02}, {"member": "Rh", "note": "In r²SCAN, on the faces, the cell without the guest is magnetic, which may be an artefact.", "r²SCAN": -0.29, "PBEsol": -0.44, "RPBE": -0.17}, {"member": "Ir", "r²SCAN": -0.64, "PBEsol": -0.79, "RPBE": -0.51}], "agreement": {"margin": 0.05, "all methods": {"on_each_member's_sign": {"agree": 2, "disagree": 0, "too_close_to_tell": 1}, "on_each_pair's_order": {"agree": 3, "disagree": 0}}, "PBEsol against r²SCAN": {"on_each_member's_sign": {"agree": 3, "disagree": 0}, "on_each_pair's_order": {"agree": 3, "disagree": 0}, "mean_difference": -0.0967, "mean_absolute_difference_as_percent_of_the_mean_size": 29.2, "mean_absolute_difference_in_changes_between_members_as_percent_of_their_mean_size": 31.4}, "RPBE against r²SCAN": {"on_each_member's_sign": {"agree": 2, "disagree": 0, "too_close_to_tell": 1}, "on_each_pair's_order": {"agree": 3, "disagree": 0}, "mean_difference": 0.12, "mean_absolute_difference_as_percent_of_the_mean_size": 34.0, "mean_absolute_difference_in_changes_between_members_as_percent_of_their_mean_size": 3.9}}}]}